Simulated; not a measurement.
{"formula": "LaYPd4Ga2", "space_group": "Pmc2_1", "property": "plasma frequency and Fermi velocity", "method": {"name": "r²SCAN", "program": "The DFT code and BoltzTraP2 26.3.1", "known_error": "In our tests on 28 metals, its plasma frequencies missed the measured ones by 13% in the median and were mostly too high, most of all in the magnets Fe and FeSn, at 1.7 and 2.6 times the measured."}, "notes": ["BoltzTraP2 interpolated the bands from 777 irreducible k-points. The sums over the Fermi surface are at 300 K, without spin–orbit coupling. The plasma frequency is Drude's, unscreened. All electrons are taken to have one mean free path λ, which isn't calculated. Correlations that make electrons heavier are left out."], "structure": {"cell": {"a": 7.079, "b": 5.743, "c": 7.486}, "sites": [["La", "2a", 0, 0.101, 0], ["Y", "2b", 0.5, 0.4026, 0.0653], ["Pd", "4c", 0.201, 0.3475, 0.3571], ["Pd", "4c", 0.3059, 0.1737, 0.714], ["Ga", "2a", 0, 0.402, 0.6504], ["Ga", "2b", 0.5, 0.1011, 0.4106]], "relaxed_in": "r²SCAN", "starting_structure": "a guess, made by putting other elements into another crystal's structure, and relaxing or resizing it with learned potentials"}, "values": {"plasma_frequency_eV": 2.71, "rms_fermi_velocity_1e5_m_per_s": 3.67, "resistivity_times_mean_free_path_1e-16_ohm_m2": 26.2, "lowest_plasma_frequency_eV": 2.26, "highest_plasma_frequency_eV": 3.26, "resistivity_times_mean_free_path_along_best_axis_1e-16_ohm_m2": 18.6, "resistivity_times_mean_free_path_along_worst_axis_1e-16_ohm_m2": 36.4}, "ground_state": {"method": "r²SCAN", "program": "dft", "energy_above_hull_meV_per_atom": 5, "magnetic_order": "none"}, "notes_on_the_results": {"notes": ["The plasma frequency is 3.26 eV along a, 2.52 along c and 2.26 along b, with a root mean square of 2.71. On their own k-mesh, these sums have 0.40 states per eV and atom at the Fermi level.", "The resistivity times λ is 18.6 × 10⁻¹⁶ Ω m² along a, 30.1 along c and 36.4 along b, with a harmonic mean of 26.2."]}, "run_times": {"this_property": ["r²SCAN single point with band energies, 7 runs (16 atoms, 160 k-points): from 20 s (bands at 54 k-points) to 1.8 min (bands at 320 k-points) on 16 vCPUs (AMD EPYC), summing to 7.9 min.", "BoltzTraP2, band interpolation and Boltzmann transport, 4 runs (16 atoms, 8 bands): from 2 s (54 irreducible k-points) to 5 s (777 irreducible k-points) on 4 vCPUs (AMD EPYC), summing to 12 s.", "Together these used 2.1 vCPU-hours."]}}